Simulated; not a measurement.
{"subject": "Diffusion of the Cu interstitial along the coincidence interface of Al-terminated θ-CuAl2(001) with Ta-terminated WC-type TaN(0001)", "series": ["Interstitials diffusing along the coincidence interface of Al-terminated θ-CuAl2(001) with Ta-terminated WC-type TaN(0001), in which the moving element changes", "Diffusion of the Cu interstitial along interfaces of CuAl2 (θ phase), in which the liner or cap changes"], "method": "Plane-wave PAW r²SCAN, at a cutoff of 510 eV, with no spin–orbit coupling, zero-point energy, tunnelling or entropy. The periodic cell has 198 sites and one defect, 8.5 Å from its images. Its size is fixed, as are the atoms at its second interface, 13.0 Å away through the CuAl2 and 11.0 Å on the other side. The perfect crystal's cell has 96 sites, and meshes that are about as dense. A learned potential proposed the defect's forms and the hops between them, some of several atoms at once, from 4.5 Å into the CuAl2, where heights are negative, to 1.0 Å beyond the interface. An optimiser of ours then relaxed on r²SCAN's forces the forms that might be lowest, and the forms and saddles of the lowest routes, aiming at 0.03 eV/Å, on 4 k-points and with a Gaussian smearing of 0.25 eV. Those runs had no spin. Hops in which atoms pass from site to site in a ring round the cell, or that take an antisite about half its width from the rest of the defect, were left out. Each relaxed hop was traced from end to end, in steps that move no atom by more than about 1 Å, so a short one may have no points but its ends and its top. No frequencies were calculated. Each energy is a single point on 22 k-points, with a search for lower electronic states, extrapolated from a smearing of 0.15 eV. There the program solves a few k-points and interpolates to the rest, and the search's trials take a coarser mesh. The other methods are such single points on r²SCAN's deciding structures, on 22 k-points, scaled to their own volume of CuAl2: PBEsol (480 eV, lengths × 1.0011) and RPBE (480 eV, lengths × 1.0199). Lengths, charges and moments are r²SCAN's. A route is a chain of hops that carries the defect on without end, at least partly along the named direction, and its migration barrier is its highest point over that defect's lowest form. Forms with Cu on the other element's site, beside an extra atom of that, were sought too, and a barrier counts from one if it's lowest. Hops to them weren't sought systematically, though any that turned up count, and that atom wasn't followed away. The clean interface has the crystal's composition, and a strongly bound defect may mean that a real one doesn't. Each migration barrier counts from the lowest state in its own cell, so where the interface binds the mover it can have a higher one than the crystal and still carry more.", "known_errors": "In random cases without a gap, a second search, twice as hard and on another potential, changed the easiest direction's value by 0.03 eV on average (2% of the mean value), and by over 0.1 eV in 4 of 32, and the other direction's by 0.02 eV on average (1% of the mean value), and by over 0.1 eV in 3 of 32. In tests, mostly of metals' grain boundaries, a new search in a cell of about twice the area changed the easiest direction's value by 0.15 eV on average (8% of the mean value), and by over 0.1 eV in 7 of 12, and the other direction's by 0.13 eV on average (6% of the mean value), and by over 0.1 eV in 3 of 11. One ordered boundary or interface at 0 K isn't a real one, which is more disordered and has many routes.", "lab_check": "This sort missed its lab check, of activation energies along wires' interfaces. Differences between liners or caps were off by 0.39 eV, or 128% of their measured size. Real liners and caps are often amorphous, and ours are crystals.", "clean_interface": {"method": "r²SCAN", "surface_cells_of_wire_and_partner": [3, 15], "angle_between_their_shortest_lattice_vectors_deg": 15.0, "wire_strain_percent": 0, "partner_principal_strains_percent": [0.1, -3.7], "wire_thickness_A": 13.0, "partner_thickness_A": 11.0, "wire_atoms_in_a_full_layer": 18, "wire_atoms_added_at_the_interface": 3, "wires_outer_layers": [{"atoms": 15, "spacing_from_the_partners_first_layer_A": 2.29}], "pairs_across_the_interface": {"Al-N": {"shortest_A": 3.65}, "Al-Ta": {"shortest_A": 2.73, "within_3.49_A": {"pairs_per_nm2": 41.7, "mean_A": 2.83}}, "Cu-Ta": {"shortest_A": 4.0}}, "work_of_parting_one_layer_within_the_wire_J_m2": 2.36, "found_by": "learned potentials' searches over translations and the number of the wire's formula units, with the lowest forms relaxed in r²SCAN. The orientation and termination were chosen, and the interface was kept sharp.", "antisites": "Unlike atoms of the wire have changed places beside the clean interface, so some may lie on the other element's sites. Sites here are named by their atoms in the clean cell. So a guest or vacancy in such an atom's place is really on the other sublattice, and its binding includes that antisite's removal, while the other element in its place restores the crystal's order."}, "doubts": ["Some of these results are doubtful; see the notes after them."], "in_the_perfect_crystal": [{"defect": "the Cu interstitial", "searched": {"PET-MAD": {"starts": 88, "forms": 2, "paths": 54}, "r²SCAN": {"forms": 2, "paths": 1}}, "forms": [{"form": "A", "atoms_between_sites": ["Cu"], "Cu_atom_farthest_off_a_site": {"neighbours_A": {"Al": [2.25, 2.27, 2.27, 2.5, 2.5], "Cu": [2.56, 2.56, 2.56, 2.57]}, "next_atom_beyond_those_A": 3.54, "Voronoi_volume_A3": 11.9, "from_the_nearest_Cu_site_A": 2.59}, "host_atoms_well_off_their_sites": 1, "over_the_lowest_form_eV": {"r²SCAN": 0.0}}, {"form": "B", "atoms_between_sites": ["Al", "Al", "Cu", "Cu"], "Cu_atom_farthest_off_a_site": {"neighbours_A": {"Al": [2.26, 2.27, 2.29, 2.51, 2.58], "Cu": [2.49, 2.5, 2.53, 2.64]}, "next_atom_beyond_those_A": 3.76, "Voronoi_volume_A3": 12.2, "from_the_nearest_Cu_site_A": 2.44}, "host_atoms_well_off_their_sites": 2, "over_the_lowest_form_eV": {"r²SCAN": 1.67}}], "main_hops": [{"hop": 1, "between_forms": ["A", "A"], "atoms_that_move_A": [["Cu", 2.97]], "Cu_at_the_top": {"neighbours_A": {"Al": [2.21, 2.25, 2.32, 2.38, 2.76, 2.88], "Cu": [2.52, 2.74]}, "next_atom_beyond_those_A": 3.27, "Voronoi_volume_A3": 13.2}, "top_over_its_two_ends_eV": {"r²SCAN": [0.74, 0.74]}, "top_over_the_lowest_form_eV": {"r²SCAN": 0.74}}], "lowest_route_in_any_direction": {"hops_in_a_repeat": 2, "repeat_A": 4.8, "highest_hop": 1, "migration_barrier_eV": {"r²SCAN": 0.74, "PBEsol": 0.68, "RPBE": 0.6}}}], "at_the_interface": [{"defect": "the Cu interstitial", "searched": {"PET-MAD": {"starts": 354, "forms": 83, "paths": 996}, "r²SCAN": {"forms": 11, "paths": 6, "further_tops_looked_at": 14}}, "forms": [{"form": "A", "atoms_between_sites": ["Cu"], "Cu_atom_farthest_off_a_site": {"height_A": -2.86, "neighbours_A": {"Al": [2.38, 2.39, 2.4, 2.47, 2.48, 2.49], "Cu": [2.54, 2.55]}, "next_atom_beyond_those_A": 2.95, "Voronoi_volume_A3": 12.6, "from_the_nearest_Cu_site_A": 2.56}, "host_atoms_well_off_their_sites": 1, "over_the_lowest_form_eV": {"r²SCAN": 0.0}}, {"form": "B", "atoms_between_sites": ["Cu"], "Cu_atom_farthest_off_a_site": {"height_A": -2.93, "neighbours_A": {"Al": [2.33, 2.38, 2.46, 2.46, 2.57, 2.87], "Cu": [2.56, 2.72, 2.8]}, "next_atom_beyond_those_A": 3.09, "Voronoi_volume_A3": 13.7, "from_the_nearest_Cu_site_A": 2.62}, "host_atoms_well_off_their_sites": 1, "over_the_lowest_form_eV": {"r²SCAN": 0.28}}, {"form": "C", "atoms_between_sites": ["Cu"], "Cu_atom_farthest_off_a_site": {"height_A": -3.01, "neighbours_A": {"Al": [2.35, 2.38, 2.43, 2.49, 2.51, 2.53], "Cu": [2.49, 2.73]}, "next_atom_beyond_those_A": 3.32, "Voronoi_volume_A3": 13.4, "from_the_nearest_Cu_site_A": 2.53}, "host_atoms_well_off_their_sites": 1, "over_the_lowest_form_eV": {"r²SCAN": 0.36}}, {"form": "D", "atoms_between_sites": ["Al", "Cu"], "Cu_atom_farthest_off_a_site": {"height_A": -4.63, "neighbours_A": {"Al": [2.39, 2.4, 2.42, 2.51, 2.58], "Cu": [2.53, 2.55, 2.7, 2.83]}, "next_atom_beyond_those_A": 3.18, "Voronoi_volume_A3": 13.5, "from_the_nearest_Cu_site_A": 2.56}, "host_atoms_well_off_their_sites": 2, "over_the_lowest_form_eV": {"r²SCAN": 0.54}}, {"form": "E", "atoms_between_sites": ["Al", "Cu", "Cu"], "Cu_atom_farthest_off_a_site": {"height_A": -2.85, "neighbours_A": {"Al": [2.33, 2.34, 2.44, 2.64, 2.68, 2.73, 2.88], "Cu": [2.44, 2.44]}, "next_atom_beyond_those_A": 3.12, "Voronoi_volume_A3": 12.9, "from_the_nearest_Cu_site_A": 1.7}, "host_atoms_well_off_their_sites": 1, "over_the_lowest_form_eV": {"r²SCAN": 0.55}}, {"form": "F", "atoms_between_sites": ["Al", "Al", "Cu", "Cu"], "Cu_atom_farthest_off_a_site": {"height_A": -3.25, "neighbours_A": {"Al": [2.41, 2.42, 2.46, 2.49, 2.69], "Cu": [2.52, 2.56, 2.56, 2.85]}, "next_atom_beyond_those_A": 3.22, "Voronoi_volume_A3": 13.6, "from_the_nearest_Cu_site_A": 2.26}, "host_atoms_well_off_their_sites": 2, "over_the_lowest_form_eV": {"r²SCAN": 0.57}}, {"form": "G", "atoms_between_sites": ["Al", "Cu"], "Cu_atom_farthest_off_a_site": {"height_A": -4.79, "neighbours_A": {"Al": [2.34, 2.39, 2.46, 2.55, 2.58, 2.62], "Cu": [2.49, 2.64, 2.81]}, "next_atom_beyond_those_A": 3.46, "Voronoi_volume_A3": 13.4, "from_the_nearest_Cu_site_A": 2.26}, "host_atoms_well_off_their_sites": 2, "over_the_lowest_form_eV": {"r²SCAN": 0.6}}, {"form": "H", "atoms_between_sites": ["Al", "Al", "Al", "Al", "Cu", "Cu"], "Cu_atom_farthest_off_a_site": {"height_A": -3.33, "neighbours_A": {"Al": [2.46, 2.48, 2.53, 2.54, 2.76, 2.8, 3.01], "Cu": [2.54, 2.59]}, "next_atom_beyond_those_A": 3.09, "Voronoi_volume_A3": 14.4, "from_the_nearest_Cu_site_A": 2.44}, "host_atoms_well_off_their_sites": 6, "over_the_lowest_form_eV": {"r²SCAN": 0.62}}, {"form": "I", "atoms_between_sites": ["Al", "Cu"], "Cu_atom_farthest_off_a_site": {"height_A": -2.96, "neighbours_A": {"Al": [2.36, 2.38, 2.49, 2.62, 2.7, 2.81], "Cu": [2.4, 2.46]}, "next_atom_beyond_those_A": 3.45, "Voronoi_volume_A3": 13.8, "from_the_nearest_Cu_site_A": 1.91}, "host_atoms_well_off_their_sites": 2, "over_the_lowest_form_eV": {"r²SCAN": 0.63}}, {"form": "J", "antisites": ["Cu on Al"], "atoms_between_sites": ["Al", "Al"], "Cu_atom_farthest_off_a_site": {"height_A": -4.55, "neighbours_A": {"Al": [2.35, 2.51, 2.53, 2.56, 2.65, 2.78, 2.98], "Cu": [2.46, 2.54, 2.71]}, "next_atom_beyond_those_A": 3.37, "Voronoi_volume_A3": 13.7, "from_the_nearest_Cu_site_A": 2.2}, "host_atoms_well_off_their_sites": 2, "over_the_lowest_form_eV": {"r²SCAN": 0.65}}], "main_hops": [{"hop": 1, "between_forms": ["C", "I"], "atoms_that_move_A": [["Cu", 1.59], ["Al", 1.14], ["Al", 0.89]], "Cu_at_the_top": {"height_A": -3.0, "neighbours_A": {"Al": [2.34, 2.37, 2.5, 2.55, 2.72], "Cu": [2.38, 2.55]}, "next_atom_beyond_those_A": 3.13, "Voronoi_volume_A3": 14.1}, "top_over_its_two_ends_eV": {"r²SCAN": [0.32, 0.05]}, "top_over_the_lowest_form_eV": {"r²SCAN": 0.68}}, {"hop": 2, "between_forms": ["G", "J"], "atoms_that_move_A": [["Al", 1.74]], "Al_at_the_top": {"height_A": -3.18, "neighbours_A": {"Cu": [2.29, 2.41, 2.85], "Al": [2.5, 2.72, 2.84]}, "next_atom_beyond_those_A": 2.96, "Voronoi_volume_A3": 16.1}, "top_over_its_two_ends_eV": {"r²SCAN": [0.25, 0.19]}, "top_over_the_lowest_form_eV": {"r²SCAN": 0.84}}, {"hop": 3, "between_forms": ["J", "C"], "atoms_that_move_A": [["Cu", 2.37], ["Al", 2.11], ["Al", 0.92]], "Cu_at_the_top": {"height_A": -3.12, "neighbours_A": {"Al": [2.33, 2.36, 2.42, 2.46, 2.56, 2.68], "Cu": [2.49, 2.58]}, "next_atom_beyond_those_A": 3.2, "Voronoi_volume_A3": 13.1}, "top_over_its_two_ends_eV": {"r²SCAN": [0.3, 0.59]}, "top_over_the_lowest_form_eV": {"r²SCAN": 0.95}}, {"hop": 4, "between_forms": ["G", "I"], "atoms_that_move_A": [["Cu", 2.46], ["Cu", 2.22], ["Cu", 2.06], ["Al", 1.09], ["Al", 1.08]], "Cu_at_the_top": {"height_A": -4.68, "neighbours_A": {"Al": [2.41, 2.44, 2.5, 2.53], "Cu": [2.42, 2.42, 2.44, 2.51]}, "next_atom_beyond_those_A": 2.94, "Voronoi_volume_A3": 12.9}, "top_over_its_two_ends_eV": {"r²SCAN": [0.41, 0.37]}, "top_over_the_lowest_form_eV": {"r²SCAN": 1.0}}], "lowest_route_along_[010]": {"highest_hop": 4, "migration_barrier_eV": {"r²SCAN": 1.0, "PBEsol": 0.96, "RPBE": 0.84}}, "lowest_route_along_[-100]": {"highest_hop": 4, "migration_barrier_eV": {"r²SCAN": 1.0, "PBEsol": 0.96, "RPBE": 0.84}}}], "result": {"in the perfect crystal": {"migration_barrier_eV": {"r²SCAN": 0.74, "PBEsol": 0.68, "RPBE": 0.6}}, "along [010]": {"migration_barrier_eV": {"r²SCAN": 1.0, "PBEsol": 0.96, "RPBE": 0.84}}, "along [-100]": {"migration_barrier_eV": {"r²SCAN": 1.0, "PBEsol": 0.96, "RPBE": 0.84}}, "segregation_energy_eV_negative_if_bound": {"r²SCAN": -1.45, "PBEsol": -1.48, "RPBE": -1.32}, "easiest_top_over_the_lowest_state_in_the_perfect_crystal_eV": {"r²SCAN": -0.45, "PBEsol": -0.52, "RPBE": -0.48}, "easiest_direction_less_the_perfect_crystal_eV": {"r²SCAN": 0.26, "PBEsol": 0.29, "RPBE": 0.24}, "agreement": "The methods agree on the sign. In r²SCAN, PBEsol and RPBE the migration barrier is higher along the interface. They span 0.05 eV, or 17% of the largest.", "with_the_segregation_energy_counted": {"about": "That difference plus the segregation energy is the change in the activation energy of the flux that this defect carries, while it's dilute and in equilibrium with the perfect crystal. A strongly bound one soon fills its sites, and then gains less. Another defect may carry more.", "easiest_direction_less_the_perfect_crystal_eV": {"r²SCAN": -1.19, "PBEsol": -1.19, "RPBE": -1.08}, "agreement": "The methods agree on the sign. In r²SCAN, PBEsol and RPBE that flux has a lower activation energy along the interface. They span 0.11 eV, or 9% of the largest."}, "log10_rates": {"about": "The common logarithm of (kT/h) exp(−E/kT), per second, with that migration barrier as E. The prefactor is assumed, and entropies and correlation are left out, so it may be off by a few powers of ten. It's for a defect that is already there.", "at_100_C": {"easiest direction": {"r²SCAN": -0.6, "PBEsol": -0.1, "RPBE": 1.5, "spread": 2.1}, "perfect crystal": {"r²SCAN": 2.9, "PBEsol": 3.7, "RPBE": 4.8, "spread": 1.9}}, "at_400_C": {"easiest direction": {"r²SCAN": 5.7, "PBEsol": 6.0, "RPBE": 6.9, "spread": 1.2}, "perfect crystal": {"r²SCAN": 7.6, "PBEsol": 8.1, "RPBE": 8.7, "spread": 1.1}}}}, "structures": {"of": "the Cu interstitial, at the interface, relaxed in r²SCAN", "cell_A": [[6.0007, 6.0007, 0.0], [-12.0015, 6.0007, 0.0], [-0.9272, -0.064, 23.9931]], "interface_at_z_A": 12.0, "symbols": "Al Al Al Al Al Al Al Al Al Al Al Al N N N N N N N N N N N N N N N Ta Ta Ta Ta Ta Ta Ta Ta Ta Ta Ta Ta Ta Ta Ta Cu Cu Cu Cu Cu Cu Al Al Al Al Al Al Al Al Al Al Al Al Al Al Al Al Al Al Al Al Al Al Al Al Al Al Al Al Al Al Al Al Al Al Al Al Al Al Al Al Al Al Al Al Al Al Al Al Ta Ta Ta Ta Ta Ta Ta Ta Ta Ta Ta Ta Ta Ta Ta N N N N N N N N N N N N N N N Ta Ta Ta Ta Ta Ta Ta Ta Ta Ta Ta Ta Ta Ta Ta N N N N N N N N N N N N N N N Ta Ta Ta Ta Ta Ta Ta Ta Ta Ta Ta Ta Ta Ta Ta Al Al Cu Cu Cu Cu Cu Cu Cu Cu Cu Cu Cu Cu Cu Cu Cu Cu Cu Cu Cu Cu Cu Cu Cu Cu Cu Cu", "lowest_form_A": [[-3.83, 6.52, 0.21], [-0.23, 8.9, 1.35], [-1.0, 6.49, 0.24], [-4.47, 9.22, 0.33], [-8.41, 5.08, 0.23], [-7.11, 9.76, 0.19], [-6.54, 7.14, 0.32], [2.37, 4.18, 0.43], [1.74, 6.92, 0.22], [0.64, 2.03, 0.43], [4.48, 6.3, 0.42], [-3.81, 3.68, 0.26], [0.07, 7.65, 20.4], [0.88, 4.84, 20.41], [-2.72, 8.46, 20.39], [-1.93, 5.66, 20.37], [-1.14, 2.86, 20.42], [-5.54, 9.25, 20.35], [-4.74, 6.47, 20.36], [-3.93, 3.65, 20.37], [2.88, 6.84, 20.41], [-8.33, 10.06, 20.38], [-7.52, 7.26, 20.35], [-6.74, 4.45, 20.39], [-10.32, 8.06, 20.36], [-9.53, 5.26, 20.32], [-12.33, 6.05, 20.37], [-4.31, 2.05, 21.84], [2.48, 5.23, 21.94], [-1.12, 8.83, 21.93], [-0.34, 6.02, 21.84], [0.49, 3.23, 21.89], [-3.97, 9.68, 21.79], [-3.15, 6.85, 21.8], [-2.37, 4.08, 21.85], [-1.52, 1.22, 21.89], [-6.73, 10.42, 21.82], [-5.95, 7.66, 21.87], [-5.14, 4.86, 21.81], [-8.71, 8.44, 21.81], [-7.97, 5.68, 21.79], [-10.72, 6.43, 21.77], [-6.84, 4.75, 23.86], [-3.06, 8.53, 23.86], [-11.8, 5.64, 23.96], [-9.94, 7.49, 23.96], [0.02, 4.35, 0.05], [-1.68, 2.67, 0.04], [-7.68, 4.44, 3.22], [-3.23, 6.06, 3.31], [-4.54, 3.23, 3.31], [-6.38, 7.33, 3.23], [-7.66, 10.39, 3.28], [-9.66, 6.37, 2.51], [-4.44, 9.25, 3.28], [-0.55, 1.21, 2.98], [-1.32, 4.0, 2.44], [2.51, 6.2, 3.37], [1.49, 3.24, 3.04], [-0.47, 7.27, 3.4], [-4.53, 7.41, 5.56], [-6.42, 3.25, 5.48], [-1.53, 6.2, 5.7], [-3.51, 10.26, 5.72], [-10.54, 7.31, 5.44], [-6.52, 9.28, 5.39], [-7.58, 6.18, 5.54], [2.55, 4.28, 5.54], [1.44, 7.27, 5.6], [-0.41, 3.2, 5.58], [4.47, 6.29, 5.52], [-3.4, 4.34, 5.43], [-7.43, 4.55, 7.71], [-0.37, 0.11, 10.91], [-5.02, 2.78, 7.82], [-6.69, 7.12, 8.16], [-7.6, 10.27, 7.86], [-9.54, 6.28, 7.99], [-3.93, 7.16, 8.48], [-0.63, 1.17, 8.13], [-3.03, 4.66, 8.05], [2.51, 6.22, 7.99], [1.49, 3.11, 7.85], [-0.92, 6.4, 8.38], [-7.5, 7.19, 10.87], [-6.88, 4.44, 10.87], [-2.81, 8.39, 10.93], [-5.51, 9.26, 10.79], [1.65, 2.05, 10.81], [-8.35, 10.07, 10.8], [-9.62, 5.29, 10.85], [0.76, 4.82, 10.77], [0.04, 7.56, 10.91], [-1.2, 2.85, 10.83], [2.78, 6.85, 10.83], [-1.97, 5.63, 10.86], [-4.35, 2.04, 13.12], [2.46, 5.24, 13.1], [-1.14, 8.83, 13.16], [-0.34, 6.03, 13.15], [0.46, 3.24, 13.1], [-3.94, 9.64, 13.15], [-3.14, 6.83, 13.15], [-2.34, 4.04, 13.12], [-1.55, 1.24, 13.13], [-6.74, 10.44, 13.12], [-5.94, 7.65, 13.12], [-5.14, 4.83, 13.14], [-8.74, 8.45, 13.14], [-7.94, 5.64, 13.11], [-10.73, 6.45, 13.12], [0.05, 7.64, 14.61], [0.86, 4.84, 14.59], [-2.74, 8.45, 14.61], [-1.94, 5.65, 14.61], [-1.14, 2.85, 14.59], [-5.55, 9.26, 14.59], [-4.75, 6.45, 14.6], [-3.95, 3.65, 14.6], [2.85, 6.85, 14.59], [-8.35, 10.06, 14.58], [-7.54, 7.25, 14.59], [-6.75, 4.45, 14.6], [-10.35, 8.06, 14.59], [-9.54, 5.26, 14.59], [-12.35, 6.06, 14.59], [-4.34, 2.04, 16.04], [2.46, 5.25, 16.04], [-1.14, 8.84, 16.04], [-0.34, 6.04, 16.04], [0.46, 3.25, 16.03], [-3.94, 9.65, 16.03], [-3.14, 6.84, 16.04], [-2.34, 4.04, 16.04], [-1.54, 1.25, 16.04], [-6.74, 10.45, 16.02], [-5.94, 7.65, 16.03], [-5.14, 4.84, 16.04], [-8.74, 8.45, 16.03], [-7.94, 5.65, 16.03], [-10.74, 6.45, 16.02], [0.06, 7.65, 17.5], [0.86, 4.85, 17.5], [-2.73, 8.45, 17.49], [-1.94, 5.65, 17.49], [-1.14, 2.85, 17.5], [-5.54, 9.25, 17.48], [-4.74, 6.45, 17.48], [-3.94, 3.65, 17.49], [2.86, 6.85, 17.5], [-8.34, 10.06, 17.48], [-7.54, 7.25, 17.47], [-6.74, 4.45, 17.49], [-10.34, 8.06, 17.48], [-9.54, 5.25, 17.47], [-12.34, 6.06, 17.48], [-4.33, 2.04, 18.95], [2.47, 5.25, 18.96], [-1.13, 8.85, 18.96], [-0.33, 6.05, 18.95], [0.47, 3.25, 18.96], [-3.93, 9.65, 18.92], [-3.13, 6.85, 18.93], [-2.33, 4.05, 18.95], [-1.53, 1.25, 18.96], [-6.73, 10.45, 18.93], [-5.93, 7.65, 18.93], [-5.13, 4.85, 18.93], [-8.73, 8.45, 18.92], [-7.93, 5.65, 18.92], [-10.74, 6.45, 18.92], [-4.78, 6.48, 10.92], [-3.95, 3.61, 10.82], [-2.57, 8.08, 2.09], [-5.29, 5.36, 2.03], [-8.21, 8.46, 1.94], [-5.76, 10.88, 1.93], [-2.84, 2.02, 1.95], [0.64, 5.51, 2.0], [-5.49, 5.32, 4.39], [-2.47, 8.26, 4.49], [-5.45, 11.33, 4.25], [-8.53, 8.17, 4.26], [0.45, 5.2, 4.39], [-2.45, 2.31, 4.3], [-2.38, 8.29, 6.95], [-5.3, 5.33, 6.75], [-8.5, 8.22, 6.66], [-5.55, 11.37, 6.66], [-2.49, 2.38, 6.7], [0.56, 5.21, 6.85], [-5.32, 4.99, 9.11], [-3.43, 9.73, 8.89], [-5.49, 11.03, 8.99], [-8.62, 8.33, 9.1], [-0.75, 3.78, 8.51], [-2.77, 2.35, 9.0], [-5.24, 9.0, 7.43], [-1.13, 8.67, 9.14]], "top_of_the_easiest_route_A": [[-3.83, 6.52, 0.21], [-0.23, 8.9, 1.35], [-1.0, 6.49, 0.24], [-4.47, 9.22, 0.33], [-8.41, 5.08, 0.23], [-7.11, 9.76, 0.19], [-6.54, 7.14, 0.32], [2.37, 4.18, 0.43], [1.74, 6.92, 0.22], [0.64, 2.03, 0.43], [4.48, 6.3, 0.42], [-3.81, 3.68, 0.26], [0.07, 7.65, 20.4], [0.88, 4.84, 20.41], [-2.72, 8.46, 20.39], [-1.93, 5.66, 20.37], [-1.14, 2.86, 20.42], [-5.54, 9.25, 20.35], [-4.74, 6.47, 20.36], [-3.93, 3.65, 20.37], [2.88, 6.84, 20.41], [-8.33, 10.06, 20.38], [-7.52, 7.26, 20.35], [-6.74, 4.45, 20.39], [-10.32, 8.06, 20.36], [-9.53, 5.26, 20.32], [-12.33, 6.05, 20.37], [-4.31, 2.05, 21.84], [2.48, 5.23, 21.94], [-1.12, 8.83, 21.93], [-0.34, 6.02, 21.84], [0.49, 3.23, 21.89], [-3.97, 9.68, 21.79], [-3.15, 6.85, 21.8], [-2.37, 4.08, 21.85], [-1.52, 1.22, 21.89], [-6.73, 10.42, 21.82], [-5.95, 7.66, 21.87], [-5.14, 4.86, 21.81], [-8.71, 8.44, 21.81], [-7.97, 5.68, 21.79], [-10.72, 6.43, 21.77], [-6.84, 4.75, 23.86], [-3.06, 8.53, 23.86], [-11.8, 5.64, 23.96], [-9.94, 7.49, 23.96], [0.02, 4.35, 0.05], [-1.68, 2.67, 0.04], [-7.77, 4.36, 3.23], [-3.31, 5.95, 3.37], [-4.61, 3.18, 3.39], [-6.53, 7.21, 3.27], [-7.73, 10.28, 3.24], [-9.73, 6.31, 2.51], [-4.61, 9.17, 3.24], [-0.64, 1.18, 2.98], [-1.42, 4.06, 2.37], [2.42, 6.12, 3.33], [1.4, 3.19, 2.92], [-0.62, 7.3, 3.38], [-4.73, 7.31, 5.53], [-6.68, 3.22, 5.58], [-1.78, 6.22, 5.71], [-3.65, 10.24, 5.68], [-10.7, 7.17, 5.46], [-6.74, 9.16, 5.43], [-7.71, 6.07, 5.6], [2.27, 4.09, 5.4], [1.07, 7.17, 5.57], [-0.55, 3.08, 5.02], [4.37, 6.0, 5.35], [-3.46, 4.11, 5.63], [-7.5, 4.3, 8.07], [-0.32, 0.18, 10.9], [-5.02, 2.84, 7.84], [-6.82, 7.07, 8.06], [-8.19, 10.47, 7.63], [-9.77, 6.24, 8.1], [-4.1, 7.18, 8.51], [-0.75, 0.92, 8.27], [-2.93, 4.74, 8.21], [1.6, 6.18, 8.44], [1.2, 3.04, 7.92], [-1.12, 7.05, 8.35], [-7.48, 7.21, 10.84], [-6.82, 4.43, 10.88], [-2.67, 8.39, 10.82], [-5.41, 9.19, 10.85], [1.65, 2.06, 10.81], [-8.24, 10.09, 10.77], [-9.55, 5.3, 10.86], [0.9, 4.88, 10.88], [0.05, 7.65, 10.85], [-1.15, 2.94, 10.77], [2.84, 6.89, 10.9], [-1.86, 5.68, 10.85], [-4.33, 2.06, 13.13], [2.5, 5.25, 13.11], [-1.12, 8.85, 13.14], [-0.31, 6.05, 13.15], [0.49, 3.24, 13.11], [-3.9, 9.65, 13.14], [-3.1, 6.85, 13.14], [-2.31, 4.05, 13.12], [-1.52, 1.26, 13.14], [-6.7, 10.46, 13.13], [-5.92, 7.66, 13.12], [-5.11, 4.85, 13.16], [-8.7, 8.46, 13.13], [-7.91, 5.66, 13.11], [-10.7, 6.45, 13.12], [0.07, 7.66, 14.61], [0.89, 4.85, 14.59], [-2.72, 8.46, 14.61], [-1.92, 5.66, 14.6], [-1.12, 2.87, 14.6], [-5.52, 9.27, 14.59], [-4.72, 6.46, 14.6], [-3.93, 3.66, 14.6], [2.87, 6.86, 14.6], [-8.32, 10.06, 14.59], [-7.52, 7.26, 14.59], [-6.73, 4.46, 14.6], [-10.32, 8.07, 14.59], [-9.52, 5.26, 14.59], [-12.32, 6.06, 14.59], [-4.32, 2.05, 16.04], [2.48, 5.26, 16.04], [-1.12, 8.85, 16.04], [-0.32, 6.05, 16.04], [0.48, 3.26, 16.04], [-3.92, 9.66, 16.03], [-3.12, 6.85, 16.04], [-2.32, 4.05, 16.04], [-1.52, 1.26, 16.04], [-6.72, 10.46, 16.03], [-5.92, 7.66, 16.03], [-5.12, 4.85, 16.04], [-8.72, 8.46, 16.03], [-7.92, 5.66, 16.03], [-10.72, 6.46, 16.03], [0.08, 7.66, 17.5], [0.88, 4.86, 17.5], [-2.72, 8.46, 17.49], [-1.92, 5.66, 17.49], [-1.13, 2.86, 17.5], [-5.53, 9.26, 17.48], [-4.73, 6.46, 17.48], [-3.92, 3.65, 17.49], [2.88, 6.86, 17.5], [-8.33, 10.06, 17.48], [-7.53, 7.26, 17.47], [-6.73, 4.45, 17.49], [-10.33, 8.06, 17.48], [-9.53, 5.26, 17.47], [-12.33, 6.06, 17.48], [-4.32, 2.05, 18.95], [2.48, 5.25, 18.96], [-1.12, 8.85, 18.96], [-0.32, 6.05, 18.95], [0.47, 3.25, 18.96], [-3.92, 9.65, 18.92], [-3.12, 6.85, 18.93], [-2.32, 4.05, 18.95], [-1.53, 1.25, 18.96], [-6.73, 10.45, 18.93], [-5.93, 7.65, 18.93], [-5.13, 4.85, 18.93], [-8.73, 8.46, 18.93], [-7.92, 5.65, 18.92], [-10.73, 6.46, 18.92], [-4.72, 6.48, 10.96], [-3.9, 3.64, 10.83], [-2.68, 8.03, 2.07], [-5.35, 5.3, 2.07], [-8.24, 8.41, 1.93], [-5.81, 10.91, 1.93], [-2.87, 2.02, 2.0], [0.58, 5.57, 1.94], [-5.61, 5.22, 4.42], [-2.67, 8.22, 4.46], [-5.56, 11.21, 4.28], [-8.7, 8.04, 4.22], [0.3, 5.18, 4.25], [-2.7, 2.08, 4.46], [-2.67, 8.32, 6.94], [-5.48, 5.17, 6.78], [-8.74, 8.14, 6.66], [-5.7, 11.23, 6.74], [-2.91, 1.4, 6.84], [0.19, 5.04, 6.66], [-5.29, 5.03, 9.14], [-3.74, 9.8, 8.92], [-6.2, 10.61, 9.05], [-8.68, 8.38, 9.06], [-1.26, 3.1, 7.32], [-2.85, 2.3, 9.0], [-5.3, 8.9, 7.34], [-0.49, 4.72, 8.95]]}, "notes_on_the_results": {"doubts": ["For the Cu interstitial, at the interface: its route along [010] passes a form with an atom on another element's site, and such routes weren't sought systematically.", "For the Cu interstitial, at the interface: its route along [-100] passes a form with an atom on another element's site, and such routes weren't sought systematically.", "For the Cu interstitial, at the interface: its highest hop along [010] moves 5 atoms at once, by 8.9 Å in all, in a cell only 8.5 Å wide, so its barrier may depend on that width.", "For the Cu interstitial, at the interface: its highest hop along [-100] moves 5 atoms at once, by 8.9 Å in all, in a cell only 8.5 Å wide, so its barrier may depend on that width."]}, "run_times": ["search for forms and paths on the learned potential PET-MAD (199 atoms): 11,016 s on 16 vCPUs (AMD EPYC).", "r²SCAN relaxations of forms, paths and saddles in the DFT code, 26 runs (199 atoms): 134 to 4,775 s each on 16 vCPUs (AMD EPYC, AMD EPYC 9755, Intel Xeon, Intel Xeon 6975P-C).", "search for forms and paths on the learned potential PET-MAD, 15 runs (97 to 199 atoms): 3 to 1,446 s each on 8 vCPUs (AMD EPYC, Intel Xeon).", "r²SCAN single point, with a search for lower electronic states, in the DFT code, 15 runs (198 to 199 atoms): 61 to 70 s each on one H100.", "PBEsol stresses of the perfect crystal, for its lattice, in the DFT code (6 atoms): 51 s on 16 vCPUs (AMD EPYC).", "PBEsol single point, with a search for lower electronic states, in the DFT code, 3 runs (199 atoms): 31 to 34 s each on one H100.", "RPBE stresses of the perfect crystal, for its lattice, in the DFT code (6 atoms): 49 s on 16 vCPUs (AMD EPYC).", "RPBE single point, with a search for lower electronic states, in the DFT code, 3 runs (199 atoms): 35 to 53 s each on one H100.", "PBEsol single point, with a search for lower electronic states, in the DFT code (198 atoms): 676 s on 16 vCPUs (AMD EPYC).", "RPBE single point, with a search for lower electronic states, in the DFT code (198 atoms): 931 s on 16 vCPUs (AMD EPYC).", "r²SCAN relaxations of forms, paths and saddles in the DFT code, 3 runs (97 atoms): 303 to 723 s each on 8 vCPUs (Intel Xeon).", "r²SCAN single point, with a search for lower electronic states, in the DFT code, 4 runs (96 to 97 atoms): 340 to 665 s each on 8 vCPUs (AMD EPYC).", "PBEsol single point, with a search for lower electronic states, in the DFT code, 3 runs (96 to 97 atoms): 206 to 269 s each on 8 vCPUs (AMD EPYC, Intel Xeon).", "RPBE single point, with a search for lower electronic states, in the DFT code, 3 runs (96 to 97 atoms): 230 to 299 s each on 8 vCPUs (AMD EPYC)."]}